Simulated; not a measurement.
{"material": "A monolayer of Ga₂S₃, of α-In₂Se₃'s type, with added electrons or holes", "series": ["A monolayer of Ga₂S₃, of α-In₂Se₃'s type: the density of added electrons changes"], "method": "Plane-wave PAW DFT in VASP, for free-standing layers, in r²SCAN+rVV10, PBEsol, PBEsol with spin–orbit coupling and LDA at 600 eV and 24×24 k-points. Each method's structures were relaxed with no field or carriers, and their atoms are held, so only the electrons respond. Electrons are added, or for a negative density taken away, with Fermi–Dirac fillings at 300 K and a truncated Coulomb interaction. So their field is the same on both sides, as between two distant, equal gates. A point is null where that field would pull the electrons out into the vacuum. Energies are the electrons' free energies. There is no magnetism, and spin–orbit coupling only where it's named, though it can decide which valleys the carriers fill. VASP's BRMIX warning comes at the first mixing, since the runs start from neutral atoms. With added holes, the band edge is also sought between the k-points, every 0.02 Å⁻¹ along the lines of symmetry. Each layer's type of structure is assumed, and it may never have been made in that form. The FFT grids are set by hand, so that compared runs share them, and VASP warns wherever one is under its accurate size.", "definitions": "The cell is hexagonal, with 5 atoms. In the polar form the planes are stacked as AbBcA from the bottom, so that the lower metal is fourfold and the upper one sixfold, and reversal swaps those. The polar shift is the middle anion's height over the metals' mean. A metal counts as sixfold if its second distance to that anion is under 1.38 times its first, unless both metals' are over 1.3 times and they have slid over 0.3 of the lattice constant from the stacking AbCaB. The top of the reversal is the highest point of the path by which every cell reverses at once, with the lattice held and with no field or carriers. The opposite polarity is the polar form's mirror image, with the opposite steps. The potential's step is the electrostatic potential in the vacuum above less that below, and so is positive where the dipole points up. With carriers, each side's sloping potential is carried on to the plane midway between the outermost atoms. Each list runs over the stated points.", "known_errors": ["The response to carriers wasn't checked against measurements in these layers.", "With the atoms held, the lattice's own response is missing."], "added_electrons_1e13_per_cm2": [-10, -3, -1, 0, 1, 3], "polar form": {"potential's_step_mV": {"r²SCAN+rVV10": [-1310.9, -1513.3, -1568.7, -1596.2, -1596.5, -1594.1], "PBEsol": [-1223.9, -1404.3, -1453.8, -1478.0, -1472.2, -1462.1], "PBEsol with spin–orbit coupling": [-1223.6, -1404.0, -1453.4, -1477.7, -1471.8, -1461.8], "LDA": [-1263.9, -1441.9, -1490.8, -1514.8, -1513.2, -1506.5]}, "Fermi_level_over_the_carriers'_band_edge_meV": {"r²SCAN+rVV10": [-53.0, 2.0, 38.0, null, -14.0, 31.0], "PBEsol": [-54.0, 2.0, 38.0, null, -6.0, 48.0], "PBEsol with spin–orbit coupling": [-54.0, 2.0, 38.0, null, -6.0, 48.0], "LDA": [-57.0, 1.0, 37.0, null, -15.0, 30.0]}}, "energies_meV_per_cell": {"the top of the reversal over the polar form": {"r²SCAN+rVV10": [23.28, 68.51, 84.2, 92.48, 95.51, 101.71], "PBEsol": [66.04, 100.5, 113.31, 120.19, 121.78, 124.87], "LDA": [152.79, 133.48, 129.72, 128.21, 122.41, 111.22]}}, "r²SCAN+rVV10_structure_of_the_polar_form": {"cell_A": [[3.1116, -1.7965, 0.0], [3.1116, 1.7965, 0.0], [0.0, 0.0, 20.0]], "fractional_positions": {"S": "0.0000 0.0000 0.3523; 0.3333 0.3333 0.5140; 0.0000 0.0000 0.6477", "Ga": "0.3333 0.3333 0.4045; 0.6667 0.6667 0.5912"}}, "run_times": ["r²SCAN+rVV10 relaxation in VASP, 3 runs (5 atoms): 254 to 528 s each on 8 vCPUs (AMD EPYC, Intel Xeon).", "r²SCAN+rVV10 relaxation in VASP, 4 runs (5 atoms): 546 to 958 s each on 16 vCPUs (AMD EPYC, Intel Xeon).", "r²SCAN+rVV10 elastic band in VASP (5 atoms): 1,609 s on 32 vCPUs (AMD EPYC).", "r²SCAN+rVV10 single point and bands with carriers in VASP, 3 runs (5 atoms): 154 to 960 s each on 32 vCPUs (AMD EPYC, Intel Xeon).", "r²SCAN+rVV10 single point with carriers in VASP, 9 runs (5 atoms): 201 to 1,092 s each on 32 vCPUs (AMD EPYC, Intel Xeon).", "PBEsol relaxation in VASP, 6 runs (5 atoms): 59 to 615 s each on 8 vCPUs (AMD EPYC).", "PBEsol elastic band in VASP (5 atoms): 847 s on 32 vCPUs (Intel Xeon).", "PBEsol single point and bands with carriers in VASP, 3 runs (5 atoms): 55 to 111 s each on 32 vCPUs (AMD EPYC).", "PBEsol single point with carriers in VASP, 9 runs (5 atoms): 31 to 119 s each on 32 vCPUs (AMD EPYC, Intel Xeon).", "PBEsol single point and bands with carriers and spin–orbit coupling in VASP, 3 runs (5 atoms): 334 to 641 s each on 32 vCPUs (AMD EPYC, Intel Xeon).", "PBEsol single point with carriers and spin–orbit coupling in VASP, 3 runs (5 atoms): 272 to 457 s each on 32 vCPUs (AMD EPYC).", "LDA relaxation in VASP, 6 runs (5 atoms): 70 to 420 s each on 8 vCPUs (AMD EPYC, Intel Xeon).", "LDA elastic band in VASP (5 atoms): 296 s on 32 vCPUs (AMD EPYC).", "LDA single point and bands with carriers in VASP, 3 runs (5 atoms): 49 to 90 s each on 32 vCPUs (AMD EPYC, Intel Xeon).", "LDA single point with carriers in VASP, 9 runs (5 atoms): 28 to 149 s each on 32 vCPUs (AMD EPYC, Intel Xeon)."]}